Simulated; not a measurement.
{"material": "amorphous Ge₃₁As₉Se₆₀", "family": "chalcogenide glasses", "design": {"Ge": 31, "As": 9, "Sb": 0, "Si": 0, "Ga": 0, "chalcogens": {"Se": 100}}, "nominal_atomic_percent": {"Ge": 31, "As": 9, "Se": 60.0}, "method": "One small cell of this glass, which a learned potential quenched from the melt. r²SCAN-D3 in the DFT code relaxed the atoms without spin, in a cell whose volume the potential had set, and HSE06 was run on the result. A gap lies between a cell's highest filled and lowest empty levels at Γ. The gap without tail states leaves about four orbitals per hundred atoms out of each band. The formation energy is from the elements' crystals, with no correction. The quench is many orders of magnitude faster than any real melt's, and the glass has no hydrogen or pores, so a deposited film may be denser or lighter. This composition may crystallise or unmix when it is really melted. In tests r²SCAN-D3 lowered the potential's resting cells by 20 to 75 meV/atom, so the potential's structures are approximate.", "check_against_measurements": "None of these values has been checked against measurements.", "atoms_in_the_cell": {"As": 8, "Ge": 25, "Se": 48}, "shows_crystalline_order": false, "formation_energy_ev_per_atom": -0.148, "r2scan_gap_ev": 1.356, "r2scan_gap_without_tail_states_ev": 1.764, "hse06_gap_ev": 1.82, "hse06_gap_without_tail_states_ev": 2.269, "relaxation": {"converged": true, "steps": 24, "energy_change_ev": -3.096, "largest_force_left_ev_per_angstrom": 0.049}, "structure_from_the_learned_potential": {"cubic_cell_side_angstrom": 13.495, "positions_angstrom": {"As": [[6.718, 9.127, 5.369], [2.044, 5.545, 6.152], [10.801, 2.226, 5.605], [10.564, 0.064, 4.472], [5.608, 11.366, 5.239], [6.684, 12.47, 8.011], [8.47, 3.904, 0.63], [7.261, 8.908, 2.964]], "Ge": [[2.56, 12.792, 0.749], [12.991, 12.435, 12.822], [12.018, 6.608, 6.878], [11.837, 12.185, 1.538], [2.414, 3.505, 1.583], [7.79, 7.256, 12.346], [9.543, 7.347, 5.117], [1.017, 9.906, 2.354], [1.431, 8.56, 8.387], [9.202, 10.95, 13.048], [0.241, 11.147, 5.695], [6.923, 1.237, 5.494], [1.207, 6.728, 1.031], [12.939, 2.595, 10.435], [12.772, 4.794, 4.081], [3.952, 3.154, 4.265], [4.426, 10.933, 3.123], [9.536, 11.825, 9.411], [10.22, 4.797, 11.7], [12.422, 13.345, 8.139], [2.079, 1.614, 11.839], [6.683, 10.21, 10.693], [1.61, 6.745, 11.362], [2.179, 12.759, 8.28], [0.446, 9.902, 12.162]], "Se": [[2.235, 10.375, 7.027], [8.039, 6.635, 3.419], [10.686, 11.984, 7.295], [5.056, 11.305, 9.333], [2.769, 6.595, 8.177], [4.928, 8.709, 2.331], [1.533, 7.74, 3.135], [8.586, 9.659, 9.414], [3.333, 3.517, 6.524], [13.222, 1.572, 12.67], [12.162, 9.984, 2.406], [12.336, 4.866, 10.613], [10.906, 11.724, 11.466], [12.523, 0.315, 3.175], [11.93, 7.331, 4.538], [10.403, 5.339, 0.511], [6.697, 5.477, 0.046], [6.995, 11.612, 12.567], [12.567, 8.325, 8.458], [9.011, 2.791, 11.99], [9.718, 6.065, 7.103], [13.127, 7.652, 12.919], [13.35, 4.601, 6.904], [8.66, 2.344, 6.701], [3.176, 6.669, 13.25], [2.316, 1.758, 3.191], [4.905, 12.572, 1.53], [0.267, 4.518, 1.22], [9.456, 12.251, 1.52], [5.325, 0.849, 7.239], [8.004, 0.106, 9.691], [5.761, 8.227, 11.572], [1.681, 2.441, 9.63], [2.279, 9.151, 10.594], [0.216, 12.177, 9.69], [7.437, 12.656, 4.405], [3.138, 13.036, 11.824], [9.042, 9.618, 5.681], [0.586, 0.16, 6.419], [2.289, 10.178, 0.335], [9.374, 8.621, 0.064], [3.723, 5.046, 2.859], [11.273, 1.71, 9.048], [2.029, 11.52, 3.773], [8.961, 6.378, 10.473], [3.557, 3.046, 13.034], [10.548, 3.777, 3.779], [6.207, 2.624, 3.734]]}}, "structure_relaxed_by_dft": {"cubic_cell_side_angstrom": 13.495, "positions_angstrom": {"As": [[6.768, 8.879, 5.919], [2.499, 5.723, 5.904], [10.519, 2.63, 5.245], [10.452, 0.273, 4.519], [5.738, 11.151, 5.7], [6.801, 12.887, 8.12], [8.313, 4.34, 0.519], [7.174, 8.564, 3.527]], "Ge": [[2.564, 12.498, 1.149], [12.744, 12.35, 13.214], [12.48, 6.265, 6.679], [11.725, 12.101, 1.9], [2.182, 3.384, 1.566], [7.86, 7.683, 12.242], [9.597, 6.923, 5.378], [0.866, 9.588, 2.431], [1.972, 8.472, 8.268], [9.041, 11.189, 13.352], [0.691, 11.02, 6.125], [6.78, 1.087, 5.25], [0.96, 6.625, 0.737], [12.098, 2.1, 10.419], [12.516, 4.171, 3.578], [4.018, 3.153, 4.004], [4.477, 10.613, 3.587], [9.845, 12.965, 9.565], [10.237, 5.101, 11.582], [12.472, 0.02, 7.542], [1.615, 1.213, 12.116], [6.847, 10.82, 10.672], [1.264, 6.676, 11.119], [1.956, 13.216, 8.845], [0.825, 10.732, 11.939]], "Se": [[2.815, 10.356, 7.161], [7.814, 6.215, 3.977], [10.745, 12.345, 6.428], [5.101, 11.867, 9.488], [3.37, 6.611, 7.939], [4.832, 8.328, 2.926], [1.378, 7.369, 2.981], [8.755, 10.696, 9.303], [3.977, 3.862, 6.256], [13.123, 1.232, 13.388], [12.06, 9.87, 2.707], [12.183, 4.612, 10.399], [10.833, 11.707, 11.845], [12.588, 0.164, 3.471], [11.815, 6.828, 4.365], [10.359, 5.637, 0.423], [6.668, 6.037, 13.459], [7.047, 12.148, 12.609], [13.07, 8.222, 7.917], [8.785, 3.252, 11.888], [10.262, 5.656, 7.325], [12.984, 7.706, 12.802], [0.546, 4.513, 6.773], [8.374, 2.546, 6.285], [2.91, 6.34, 13.054], [2.026, 1.935, 3.439], [4.898, 12.24, 1.964], [0.009, 4.371, 1.069], [9.364, 12.278, 1.917], [5.193, 0.924, 6.99], [7.858, 0.89, 9.642], [6.001, 8.68, 11.177], [1.208, 2.069, 9.948], [2.56, 8.75, 10.507], [13.238, 12.069, 9.263], [7.493, 12.373, 4.622], [2.685, 12.574, 11.944], [9.189, 9.199, 5.989], [1.114, 0.079, 6.392], [2.193, 10.021, 0.499], [9.055, 8.899, 0.413], [3.821, 4.888, 2.398], [11.794, 2.197, 7.951], [2.028, 11.135, 3.859], [9.246, 6.937, 10.47], [3.294, 2.482, 13.188], [10.318, 3.341, 2.927], [6.032, 2.19, 3.296]]}}, "run_times": ["a learned potential's quench at 0.5 K/ps in LAMMPS, 4 melts to a run, 4 runs (400 atoms): 6,231 to 6,327 s each on 4 vCPUs (AMD EPYC).", "a learned potential's quench of 6 small cells in LAMMPS (82 atoms): 485 s on 4 vCPUs (AMD EPYC).", "r²SCAN-D3 relaxation, 6 runs (79 to 82 atoms): 172 to 414 s each on 16 vCPUs (AMD EPYC, Intel Xeon).", "r²SCAN-D3 single point, 6 runs (79 to 82 atoms): 9 to 22 s each on 16 vCPUs (AMD EPYC, Intel Xeon).", "HSE06 single point, 6 runs (79 to 82 atoms): 30 to 63 s each on 16 vCPUs (AMD EPYC)."]}